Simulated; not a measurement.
{"material": "Fm-3m Li₂O(111) on P-3m1 ZrS₂(0001)", "family": "junctions of semiconductors and insulators", "design": {"substrate": "ZrS2", "film": "Li2O", "fit": 1}, "method": "One abrupt interface between two stoichiometric slabs in vacuum, at 0 K, with the film strained to the substrate. Indices are on the axes of each space group's standard setting. Each crystal was relaxed beforehand in r²SCAN+rVV10 in VASP. The learned potential PET-MAD ranked its faces and endings, and with D3 chose the arrangement, and but for magnetic metals and some other magnets set the film's thinning and inner displacements and each slab's far face, which DFT holds as they are. r²SCAN+rVV10 in our DFT code (PAW, 480 eV, dipole correction) relaxed up to 6 Å on each side of the interface, and the same atoms of each slab alone, for up to three pairs of endings. The values are those of the pair with the highest work of separation less the cost of its two cuts, which is the potential's less what the bare slabs gain in DFT. Band edges are those of the unstrained bulk crystals in HSE06, plus any spin–orbit shift from r²SCAN in VASP, lined up by the atoms' potentials in each slab's middle, and followed to the interface along any field there.", "check_against_measurements": {"summary": "The valence offsets were compared with published measurements on 103 pairs, whatever face was measured, and the conduction offsets on 40, many of them derived from measured gaps. They were 0.91 and 0.93 eV off (root mean square). Half of the valence offsets were within 0.38 eV, but 19 missed by over 1 eV, and the worst by 3.9 eV. Sorted afterwards, those with a face that is said to be made neutral by a partly filled plane, or with a warning of a field, did no better than predicting no change, and those with a gap of over 6 eV were about 1.2 eV off. The work and the dipole are unchecked. About a fifth of the library was added after this comparison: most of its magnets, ordered alloys and semimetals, every crystal of over 24 atoms, and those with Pr, Nd or a noble gas.", "properties": {"valence offset": {"bar": "missed, with a mean error in a change of 0.92 eV, against a bar of 0.35 and 1.76 for predicting no change", "least_change_taken_as_resolved": "0.95 eV"}, "conduction offset": {"bar": "missed, with a mean error in a change of 0.70 eV, against a bar of 0.35 and 1.42 for predicting no change", "least_change_taken_as_resolved": "0.95 eV"}}}, "known_limit": "Our DFT code often warns that a k-mesh, which is shifted off Γ, lacks the crystal's symmetry. For 107 bulk crystals with that warning, the HSE06 gaps were within 0.1 eV of VASP's. Its effect on the slabs is untested.", "warnings": ["Nothing tests how far the two crystals would react in time, or whether this interface could be grown. Other faces, endings or oxygen contents can give very different values."], "substrate": {"formula": "ZrS2", "space_group": "P-3m1", "lattice_lengths_A": [3.678, 3.678, 5.856], "face": "(0001)", "cells_in_the_ending": 1, "outer_planes_before_relaxing": "S, Zr at 1.4 Å, S at 2.9 Å", "on_the_relaxed_bare_face": "each element's outermost atom lies at a depth of 0.0 Å for S and 1.4 Å for Zr", "hse06_gap_eV": 1.67, "r2scan_rvv10_gap_without_spin_orbit_coupling_eV": 1.17, "spin_orbit_coupling_included": true, "bare_ionisation_energy_eV": 6.84, "bare_electron_affinity_eV": 5.17}, "film": {"formula": "Li2O", "space_group": "Fm-3m", "lattice_lengths_A": [4.565, 4.565, 4.565], "face": "(111)", "cells_in_the_ending": 1, "outer_planes_before_relaxing": "Li, O at 0.7 Å, Li at 1.3 Å, Li at 2.6 Å", "on_the_relaxed_bare_face": "each element's outermost atom lies at a depth of 0.0 Å for Li and 0.6 Å for O", "note": "The lattice lengths are the unstrained crystal's, and the bare levels the strained film's.", "hse06_gap_eV": 6.67, "r2scan_rvv10_gap_without_spin_orbit_coupling_eV": 5.72, "spin_orbit_coupling_included": false, "bare_ionisation_energy_eV": 4.86, "bare_electron_affinity_eV": -1.8}, "fit": "4 cells of Li₂O(111) on 3 of ZrS₂(0001), with [1-10] along [1-100], in 35.1 Å² and 120 atoms; the film is strained by −1.3% and −1.3% in the plane and +0.7% along its normal", "values": {"valence_offset_eV": 0.55, "conduction_offset_eV": 5.55, "work_of_separation_J_per_m2": 0.37, "shortest_distance_across_A": 2.6, "interface_dipole_eV": -1.42, "alignment": "staggered (type II), with the lower conduction edge in ZrS₂ and the higher valence edge in Li₂O"}, "standard_errors": {}, "definitions": {"valence_offset_eV": "The film's valence edge less the substrate's.", "conduction_offset_eV": "The film's conduction edge less the substrate's.", "work_of_separation_J_per_m2": "The energy to part the interface into two relaxed slabs, with the film still strained.", "shortest_distance_across_A": "The shortest distance between an atom of the substrate and one of the film.", "interface_dipole_eV": "How far joining raises the film's levels against the substrate's, from where a common vacuum level puts them."}, "search": ["the learned potential PET-MAD, with D3's dispersion, relaxed 32 placings, and has a work of separation of 0.71 J/m² for this one", "ZrS₂ ends, before relaxing and in one cell of its face, in S, Zr at 1.4 Å, S at 2.9 Å", "Li₂O ends, before relaxing and in one cell of its face, in Li, O at 0.7 Å, Li at 1.3 Å, Li at 2.6 Å"], "other_endings": [], "bonding": "shortest distance across 2.60 Å (Li–S, the film's atom first); contacts within 1.17 times their covalent radii and 0.7 Å of both atoms' shortest: Li–S 2.8 per nm² at 2.60 Å", "structure": {"cell_A": [[0.0, 6.37, 0.0], [-5.517, -3.185, 0.0], [0.0, 0.0, 53.76]], "symbols": "S Zr S S Zr S S Zr S S Zr S S Zr S S Zr S S Zr S S Zr S S Zr S S Zr S S Zr S S Zr S Li O Li Li O Li Li O Li Li O Li Li O Li Li O Li Li O Li Li O Li Li O Li Li O Li Li O Li Li O Li Li O Li Li O Li Li O Li Li O Li Li O Li Li O Li Li O Li Li O Li Li O Li Li O Li Li O Li Li O Li Li O Li Li O Li Li O Li Li O Li", "substrate_atoms": 36, "positions_from_the_learned_potential_A": [[-1.84, 1.05, 6.88], [-3.68, -0.01, 8.32], [-3.68, 2.12, 9.75], [-1.84, 1.06, 12.67], [-3.68, -0.0, 14.11], [-3.68, 2.12, 15.55], [-1.84, 1.06, 18.53], [-3.68, -0.0, 19.97], [-3.68, 2.12, 21.41], [-1.84, 1.06, 24.32], [-3.69, -0.0, 25.74], [-3.68, 2.12, 27.21], [-3.68, 4.24, 6.88], [-0.0, 6.36, 8.32], [-0.0, 2.12, 9.75], [-3.68, -2.12, 12.67], [0.0, 0.0, 14.11], [0.0, 2.12, 15.55], [-3.68, -2.12, 18.53], [0.0, 0.0, 19.97], [0.0, 2.12, 21.41], [-3.68, 4.24, 24.33], [-0.01, -0.0, 25.74], [-0.01, 2.13, 27.22], [-0.0, 4.24, 6.88], [-1.84, 3.17, 8.32], [-1.84, 5.3, 9.75], [0.0, 4.25, 12.67], [-1.84, 3.19, 14.11], [-1.84, 5.31, 15.55], [0.0, 4.25, 18.53], [-1.84, 3.19, 19.97], [-1.84, 5.31, 21.41], [-0.01, 4.25, 24.32], [-1.84, 3.17, 25.73], [-1.84, 5.3, 27.2], [-5.28, -0.51, 46.88], [-0.68, 4.27, 46.25], [-4.36, -2.1, 45.58], [-0.68, 4.26, 44.26], [-4.36, -2.1, 43.6], [-5.28, -0.51, 42.95], [-4.36, -2.1, 41.64], [-5.28, -0.51, 40.98], [-0.68, 4.27, 40.31], [-5.28, -0.51, 38.98], [-0.68, 4.27, 38.32], [-4.36, -2.1, 37.66], [-0.68, 4.27, 36.33], [-4.36, -2.1, 35.67], [-5.28, -0.51, 35.0], [-4.36, -2.1, 33.68], [-5.28, -0.51, 33.06], [-0.68, 4.27, 32.35], [-5.28, -0.51, 31.02], [-0.68, 1.08, 30.42], [-4.36, -2.09, 29.68], [-5.28, 2.67, 46.88], [-0.68, 1.08, 46.25], [-4.36, 1.08, 45.58], [-0.68, 1.08, 44.26], [-4.36, 1.08, 43.6], [-5.28, 2.67, 42.95], [-4.36, 1.08, 41.64], [-5.28, 2.68, 40.98], [-0.68, 1.08, 40.31], [-5.28, 2.68, 38.98], [-0.68, 1.08, 38.32], [-4.36, 1.08, 37.66], [-0.68, 1.08, 36.33], [-4.36, 1.08, 35.67], [-5.28, 2.68, 35.0], [-4.36, 1.09, 33.68], [-5.28, 2.68, 33.06], [-0.68, 1.08, 32.36], [-5.28, 2.68, 31.01], [-0.68, 4.27, 30.41], [-4.36, 1.08, 29.69], [-2.52, 1.08, 46.88], [-3.44, 2.67, 46.25], [-1.6, -0.51, 45.58], [-3.44, 2.67, 44.26], [-1.6, -0.51, 43.6], [-2.52, 1.08, 42.95], [-1.6, -0.51, 41.64], [-2.52, 1.08, 40.98], [-3.44, 2.68, 40.31], [-2.52, 1.08, 38.98], [-3.44, 2.68, 38.32], [-1.6, -0.51, 37.66], [-3.44, 2.68, 36.33], [-1.6, -0.51, 35.67], [-2.52, 1.08, 35.0], [-1.6, -0.51, 33.68], [-2.52, 1.09, 33.07], [-3.44, 2.68, 32.36], [-2.52, 1.08, 31.01], [-3.44, -0.51, 30.41], [-1.6, -0.51, 29.7], [-2.52, 4.26, 46.88], [-3.44, -0.51, 46.25], [-1.6, 2.67, 45.58], [-3.44, -0.51, 44.26], [-1.6, 2.67, 43.6], [-2.52, 4.27, 42.95], [-1.6, 2.68, 41.64], [-2.52, 4.27, 40.98], [-3.44, -0.51, 40.31], [-2.52, 4.27, 38.98], [-3.44, -0.51, 38.32], [-1.6, 2.68, 37.66], [-3.44, -0.51, 36.33], [-1.6, 2.68, 35.67], [-2.52, 4.27, 35.0], [-1.6, 2.68, 33.68], [-2.52, 4.27, 33.07], [-3.44, -0.51, 32.36], [-2.52, 4.27, 31.01], [-3.43, 2.68, 30.42], [-1.58, 2.68, 29.69]], "relaxed_positions_A": [[-1.84, 1.05, 6.88], [-3.68, -0.01, 8.32], [-3.68, 2.12, 9.75], [-1.84, 1.06, 12.67], [-3.68, 0.0, 14.11], [-3.68, 2.12, 15.55], [-1.84, 1.06, 18.53], [-3.68, 0.0, 19.97], [-3.68, 2.12, 21.41], [-1.85, 1.04, 24.32], [-3.69, -0.01, 25.76], [-3.68, 2.12, 27.22], [-3.68, 4.24, 6.88], [-0.0, 6.36, 8.32], [-0.0, 2.12, 9.75], [-3.68, -2.12, 12.67], [0.0, 0.0, 14.11], [0.0, 2.12, 15.55], [-3.68, -2.12, 18.53], [0.0, 0.0, 19.97], [0.0, 2.12, 21.41], [-3.69, 4.24, 24.33], [-0.01, -0.01, 25.76], [-0.01, 2.11, 27.22], [-0.0, 4.24, 6.88], [-1.84, 3.17, 8.32], [-1.84, 5.3, 9.75], [0.0, 4.25, 12.67], [-1.84, 3.19, 14.11], [-1.84, 5.31, 15.55], [0.0, 4.25, 18.53], [-1.84, 3.19, 19.97], [-1.84, 5.31, 21.41], [-0.01, 4.23, 24.32], [-1.84, 3.17, 25.74], [-1.84, 5.28, 27.21], [-5.28, -0.51, 46.93], [-0.68, 4.27, 46.29], [-4.36, -2.1, 45.63], [-0.68, 4.27, 44.31], [-4.35, -2.1, 43.65], [-5.28, -0.51, 43.0], [-4.36, -2.1, 41.69], [-5.28, -0.51, 41.02], [-0.68, 4.27, 40.36], [-5.28, -0.51, 39.03], [-0.68, 4.27, 38.37], [-4.36, -2.1, 37.71], [-0.68, 4.27, 36.38], [-4.36, -2.1, 35.72], [-5.28, -0.51, 35.05], [-4.36, -2.1, 33.72], [-5.28, -0.51, 33.07], [-0.68, 4.27, 32.39], [-5.28, -0.51, 31.06], [-0.68, 1.08, 30.42], [-4.36, -2.09, 29.7], [-5.28, 2.67, 46.93], [-0.68, 1.08, 46.29], [-4.36, 1.08, 45.63], [-0.68, 1.08, 44.31], [-4.35, 1.08, 43.65], [-5.28, 2.68, 43.0], [-4.36, 1.09, 41.69], [-5.28, 2.68, 41.02], [-0.68, 1.09, 40.36], [-5.28, 2.68, 39.03], [-0.68, 1.09, 38.37], [-4.36, 1.09, 37.71], [-0.68, 1.09, 36.38], [-4.36, 1.09, 35.72], [-5.28, 2.68, 35.05], [-4.36, 1.08, 33.73], [-5.28, 2.68, 33.07], [-0.68, 1.08, 32.39], [-5.27, 2.68, 31.06], [-0.67, 4.27, 30.42], [-4.36, 1.08, 29.71], [-2.52, 1.08, 46.93], [-3.44, 2.68, 46.29], [-1.6, -0.51, 45.63], [-3.44, 2.67, 44.31], [-1.59, -0.51, 43.65], [-2.52, 1.08, 43.0], [-1.6, -0.51, 41.69], [-2.52, 1.09, 41.02], [-3.44, 2.68, 40.36], [-2.52, 1.09, 39.03], [-3.44, 2.68, 38.37], [-1.6, -0.51, 37.71], [-3.44, 2.68, 36.38], [-1.6, -0.51, 35.72], [-2.52, 1.09, 35.05], [-1.6, -0.51, 33.72], [-2.52, 1.09, 33.07], [-3.44, 2.68, 32.4], [-2.52, 1.09, 31.06], [-3.44, -0.5, 30.42], [-1.6, -0.51, 29.73], [-2.52, 4.27, 46.93], [-3.44, -0.51, 46.29], [-1.6, 2.68, 45.63], [-3.44, -0.51, 44.31], [-1.59, 2.68, 43.65], [-2.52, 4.27, 43.0], [-1.6, 2.68, 41.69], [-2.52, 4.27, 41.02], [-3.44, -0.51, 40.36], [-2.52, 4.27, 39.03], [-3.44, -0.51, 38.37], [-1.6, 2.68, 37.71], [-3.44, -0.51, 36.38], [-1.6, 2.68, 35.72], [-2.52, 4.27, 35.05], [-1.6, 2.68, 33.73], [-2.52, 4.27, 33.07], [-3.44, -0.51, 32.39], [-2.52, 4.27, 31.06], [-3.44, 2.69, 30.42], [-1.59, 2.68, 29.7]], "largest_force_eV_per_A": 0.024}, "run_times": ["structure search with the learned potential PET-MAD and D3 (120 atoms): 144 s on 16 vCPUs (AMD EPYC).", "r²SCAN+rVV10 potentials and edges of a bulk crystal in our DFT code, 2 runs (3 atoms): 4 to 11 s each on 16 vCPUs (AMD EPYC, Intel Xeon).", "HSE06 band edges of a bulk crystal in our DFT code, 2 runs (3 atoms): 4 to 8 s each on 16 vCPUs (AMD EPYC).", "r²SCAN+rVV10 relaxation of a slab in our DFT code, 3 runs (36 to 120 atoms): 36 to 638 s each on 16 vCPUs (Intel Xeon).", "r²SCAN+rVV10 single point of a slab in our DFT code, 3 runs (36 to 120 atoms): 23 to 245 s each on 16 vCPUs (Intel Xeon)."]}